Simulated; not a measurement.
{"material": "I4₁/amd Mo₂N(100) on Pm-3m TlCl(110)", "family": "metals on semiconductors and insulators", "design": {"substrate": "TlCl", "film": "Mo2N", "fit": 1}, "method": "One abrupt interface between two stoichiometric slabs in vacuum, at 0 K, with the film strained to the substrate. Indices are on the axes of each space group's standard setting. Each crystal was relaxed beforehand in r²SCAN+rVV10 in VASP. The learned potential PET-MAD ranked its faces and endings, and with D3 chose the arrangement, and but for magnetic metals and some other magnets set the film's thinning and inner displacements and each slab's far face, which DFT holds as they are. r²SCAN+rVV10 in our DFT code (PAW, 480 eV, dipole correction) relaxed up to 6 Å on each side of the interface, and the same atoms of each slab alone, for up to three pairs of endings. The values are those of the pair with the highest work of separation less the cost of its two cuts, which is the potential's less what the bare slabs gain in DFT. Band edges are those of the unstrained bulk crystals in HSE06, plus any spin–orbit shift, lined up by the atoms' potentials in each slab's middle, and followed to the interface along any field there. The spin–orbit shifts of TlCl are HSE06's own, on that build. They're how far the whole zone's edges move, against the mean potential, when the coupling is turned on.", "check_against_measurements": {"summary": "The barriers were compared with published measurements on 249 pairs, whatever face was measured and with a pair's two barriers related by its measured gap, and were 0.45 eV off for electrons and 0.53 for holes (root mean square), with the largest misses on wide gaps. Their differences between two substrates under one metal beat predicting none, though for electrons only narrowly without the gaps of over 5 eV, but those between two metals on one substrate didn't: they were 0.44 eV off against 0.38, though 70% of those measured at 0.2 eV or more had the right sign. The works were compared with those of 62 pairs, mostly from liquid drops on ceramics or glass and then raised by 28% (the median by which the solid metals' calculated surface energies exceed their liquids' measured surface tensions), and were 0.76 J/m² too high on average, most of all on nitrides, SiC and diamond, and their differences were worse than predicting none (1.04 against 0.54 J/m²). The dipole is unchecked. Where two metals' barriers were calculated to differ by 0.65 eV or more, the measured difference was typically a third of that, so a ranking of metals is the calculation's, and may not hold in real contacts. The 25 electron barriers that were calculated at 0.6 eV or less, with 1.5 eV or more for holes, were 0.5 eV too low on average. About a fifth of the library was added after this comparison: most of its magnets, ordered alloys and semimetals, every crystal of over 24 atoms, and those with Pr, Nd or a noble gas. Eleven electron barriers with those metals, seven of them Cr's, were then 0.77 eV off, or 0.43 without Cr on BN, which was 2.2 eV too low. Three more were stopped unfinished.", "properties": {"electron barrier": {"bar": "missed, with an error in a change of substrate of 0.63 eV, against a bar of 0.40 and 1.31 for predicting no change", "least_change_taken_as_resolved": "0.65 eV"}, "hole barrier": {"bar": "missed, with an error in a change of substrate of 0.80 eV, against a bar of 0.40 and 1.71 for predicting no change", "least_change_taken_as_resolved": "0.8 eV"}}, "failed": {"a barrier's change between two metals on one substrate": "an error of 0.44 eV, against a bar of 0.40 and 0.38 for predicting no change", "work of separation": "an error in a change of 1.04 J/m², against a bar of 0.45 and 0.54 for predicting no change"}}, "known_limit": "Against measurements of liquid metals on crystals with a gap, this method's works of separation did worse than predicting no change. They are those of ideal, clean faces, and can be many times the measured ones, above all on diamond, SiC and nitrides.", "warnings": ["Nothing tests how far the two crystals would react in time, or whether this interface could be grown. Other faces, endings or oxygen contents can give very different values."], "caution": "Some of these results are doubtful; see the notes after them.", "substrate": {"formula": "TlCl", "space_group": "Pm-3m", "lattice_lengths_A": [3.796, 3.796, 3.796], "face": "(110)", "cells_in_the_ending": 1, "outer_planes_before_relaxing": "TlCl, TlCl at 2.7 Å", "on_the_relaxed_bare_face": "each element's outermost atom lies at a depth of 0.0 Å for Tl and 0.0 Å for Cl", "hse06_gap_eV": 2.22, "r2scan_rvv10_gap_without_spin_orbit_coupling_eV": 2.37, "spin_orbit_coupling_included": true, "bare_ionisation_energy_eV": 6.01, "bare_electron_affinity_eV": 3.79}, "film": {"formula": "Mo2N", "space_group": "I4_1/amd", "lattice_lengths_A": [4.255, 4.255, 7.913], "face": "(100)", "cells_in_the_ending": 1, "outer_planes_before_relaxing": "Mo₄N₂, Mo₄N₂ at 2.1 Å", "on_the_relaxed_bare_face": "each element's outermost atom lies at a depth of 0.0 Å for N and 0.2 Å for Mo", "note": "The lattice lengths are the unstrained crystal's, and the bare levels the strained film's.", "bare_work_function_eV": 4.02}, "fit": "3 cells of Mo₂N(100) on 5 of TlCl(110), with [011] along [1-1-2], in 101.9 Å² and 178 atoms; the film is strained by +3.5% and −2.5% in the plane and −0.2% along its normal", "values": {"electron_barrier_eV": null, "hole_barrier_eV": null, "work_of_separation_J_per_m2": 1.01, "shortest_distance_across_A": 2.53, "interface_dipole_eV": null}, "standard_errors": {"electron_barrier_eV": null, "hole_barrier_eV": null, "interface_dipole_eV": null}, "definitions": {"electron_barrier_eV": "The substrate's conduction edge less the Fermi level.", "hole_barrier_eV": "The Fermi level less the substrate's valence edge.", "work_of_separation_J_per_m2": "The energy to part the interface into two relaxed slabs, with the film still strained.", "shortest_distance_across_A": "The shortest distance between an atom of the substrate and one of the film.", "interface_dipole_eV": "How far joining raises the film's levels against the substrate's, from where a common vacuum level puts them.", "standard_errors": "Rough allowances for tied endings, a field in a slab, charge in r²SCAN's bands or a semimetal's gap on the k-mesh. They aren't statistical, and leave out the method's own error."}, "search": ["the learned potential PET-MAD, with D3's dispersion, relaxed 32 placings, and has a work of separation of 0.95 J/m² for this one", "TlCl ends, before relaxing and in one cell of its face, in TlCl, TlCl at 2.7 Å", "Mo₂N ends, before relaxing and in one cell of its face, in Mo₄N₂, Mo₄N₂ at 2.1 Å"], "other_endings": [], "bonding": "shortest distance across 2.53 Å (Mo–Cl, the film's atom first); contacts within 1.17 times their covalent radii and 0.7 Å of both atoms' shortest: Mo–Cl 5.9 per nm² at 2.53–2.62 Å, Mo–Tl 7.9 per nm² at 2.90–3.20 Å", "structure": {"cell_A": [[-7.592, 5.369, 0.0], [-3.796, -10.737, 0.0], [0.0, 0.0, 43.2]], "symbols": "Tl Cl Tl Cl Tl Cl Tl Cl Tl Cl Tl Cl Tl Cl Tl Cl Tl Cl Tl Cl Tl Cl Tl Cl Tl Cl Tl Cl Tl Cl Tl Cl Tl Cl Tl Cl Tl Cl Tl Cl Tl Cl Tl Cl Tl Cl Tl Cl Tl Cl Tl Cl Tl Cl Tl Cl Tl Cl Tl Cl Tl Cl Tl Cl Tl Cl Tl Cl Tl Cl Mo Mo Mo Mo N N Mo Mo Mo Mo N N Mo Mo Mo Mo N N Mo Mo Mo Mo N N Mo Mo Mo Mo N N Mo Mo Mo Mo N N Mo Mo Mo Mo N N Mo Mo Mo Mo N N Mo Mo Mo Mo N N Mo Mo Mo Mo N N Mo Mo Mo Mo N N Mo Mo Mo Mo N N Mo Mo Mo Mo N N Mo Mo Mo Mo N N Mo Mo Mo Mo N N Mo Mo Mo Mo N N Mo Mo Mo Mo N N Mo Mo Mo Mo N N", "substrate_atoms": 70, "positions_from_the_learned_potential_A": [[-7.6, -5.37, 6.75], [-5.7, -2.68, 6.82], [-7.59, -2.68, 9.43], [-5.7, -5.37, 9.38], [-7.59, -5.37, 12.18], [-5.69, -2.68, 12.18], [-7.59, -2.68, 14.87], [-5.69, -5.37, 14.87], [-7.59, -5.37, 17.55], [-5.69, -2.68, 17.55], [-7.63, -2.58, 20.24], [-5.68, -5.4, 20.44], [-7.66, -5.74, 22.76], [-6.69, -2.98, 23.17], [-7.6, -0.0, 6.75], [-5.7, 2.69, 6.82], [-7.59, 2.68, 9.43], [-5.7, 0.0, 9.38], [-7.59, -0.0, 12.18], [-5.69, 2.68, 12.18], [-7.59, 2.68, 14.87], [-5.69, 0.0, 14.87], [-7.59, -0.0, 17.55], [-5.69, 2.68, 17.55], [-7.54, 2.59, 20.24], [-5.67, -0.04, 20.18], [-7.57, 0.04, 23.24], [-5.11, 2.12, 23.18], [-3.81, -5.37, 6.75], [-1.91, -2.68, 6.82], [-3.79, -2.68, 9.43], [-1.9, -5.37, 9.38], [-3.8, -5.37, 12.18], [-1.9, -2.68, 12.18], [-3.8, -2.68, 14.87], [-1.9, -5.37, 14.87], [-3.8, -5.37, 17.55], [-1.9, -2.68, 17.55], [-3.79, -2.68, 20.1], [-1.91, -5.34, 20.16], [-3.4, -4.59, 23.02], [-0.83, -2.3, 23.18], [-3.81, -0.0, 6.75], [-5.7, -8.05, 6.82], [-7.59, -8.05, 9.43], [-1.9, 0.0, 9.38], [-3.8, -0.0, 12.18], [-5.69, -8.05, 12.18], [-3.8, 2.68, 14.87], [-1.9, 0.0, 14.87], [-3.8, -0.0, 17.55], [-5.69, -8.05, 17.55], [-3.79, 2.52, 20.15], [-1.9, 0.03, 20.43], [-4.11, -0.7, 23.01], [-5.67, -8.0, 23.77], [-0.01, -0.0, 6.75], [-9.5, -2.68, 6.82], [-3.79, -8.05, 9.43], [-9.49, -5.37, 9.38], [0.0, 0.0, 12.18], [-9.49, -2.68, 12.18], [-3.8, -8.05, 14.87], [-9.49, -5.37, 14.87], [0.0, 0.0, 17.55], [-9.49, -2.68, 17.55], [-3.8, -7.87, 20.16], [-9.48, -5.38, 20.27], [-3.69, -10.27, 22.75], [-10.02, -2.04, 23.18], [-4.28, 0.55, 36.18], [-7.06, 1.33, 36.18], [-5.12, -2.32, 36.1], [-2.42, -2.95, 36.09], [-2.3, 1.24, 36.45], [-9.04, 0.64, 36.45], [-4.14, -4.16, 34.15], [-3.4, -1.12, 34.15], [-5.14, 2.24, 34.22], [-2.41, 1.42, 34.22], [-2.36, -3.02, 34.1], [-1.39, -0.47, 34.1], [-4.22, 0.55, 32.06], [-7.12, 1.33, 32.06], [-5.06, -2.33, 32.02], [-2.47, -2.95, 32.02], [-2.27, 1.31, 32.06], [-9.08, 0.56, 32.06], [-4.23, -3.91, 29.92], [-3.31, -1.37, 29.91], [-5.07, 2.15, 29.94], [-2.46, 1.53, 29.94], [-2.26, -3.18, 29.9], [-1.49, -0.33, 29.89], [-4.16, 0.38, 27.78], [-7.18, 1.56, 27.82], [-5.16, -2.24, 27.77], [-2.38, -3.04, 27.77], [-2.36, 1.48, 27.85], [-8.98, 0.42, 27.88], [-4.27, -3.97, 25.84], [-3.28, -1.31, 25.84], [-5.1, 2.01, 25.67], [-2.41, 1.43, 25.85], [-2.35, -3.2, 25.61], [-1.4, -0.3, 25.54], [-8.08, -1.24, 36.18], [-3.26, -5.83, 36.18], [-8.92, -4.11, 36.1], [-6.21, -4.74, 36.09], [-6.1, -0.55, 36.45], [-5.25, -6.52, 36.45], [-7.93, -5.95, 34.15], [-7.2, -2.91, 34.15], [-8.93, 0.45, 34.22], [-6.2, -0.37, 34.22], [-6.15, -4.81, 34.1], [-5.18, -2.26, 34.1], [-8.02, -1.24, 32.06], [-3.32, -5.83, 32.06], [-8.86, -4.12, 32.02], [-6.27, -4.74, 32.02], [-6.06, -0.48, 32.06], [-5.28, -6.6, 32.06], [-8.01, -5.71, 29.89], [-7.11, -3.14, 29.91], [-8.85, 0.35, 29.96], [-6.28, -0.26, 29.96], [-6.06, -4.95, 29.89], [-5.28, -2.11, 29.9], [-7.95, -1.48, 27.83], [-3.38, -5.66, 27.78], [-8.88, -4.03, 27.76], [-6.17, -4.86, 27.75], [-6.15, -0.33, 27.88], [-5.19, -6.76, 27.85], [-8.1, -5.73, 25.85], [-7.06, -3.13, 25.76], [-8.94, 0.39, 25.89], [-6.2, -0.3, 25.89], [-6.15, -4.99, 25.54], [-5.2, -2.08, 25.61], [-4.28, -8.4, 36.18], [-7.06, -7.62, 36.18], [-1.33, -0.53, 36.1], [-6.21, 4.21, 36.09], [-9.89, -2.34, 36.45], [-5.25, 2.43, 36.45], [-7.93, 3.0, 34.15], [-10.99, -4.7, 34.15], [-5.14, -6.7, 34.22], [-10.0, -2.15, 34.22], [-6.15, 4.14, 34.1], [-8.98, -4.05, 34.1], [-4.22, -8.4, 32.06], [-7.12, -7.62, 32.06], [-1.27, -0.54, 32.02], [-6.27, 4.21, 32.02], [-9.86, -2.26, 32.06], [-5.28, 2.35, 32.06], [-8.02, 3.23, 29.91], [-10.92, -4.94, 29.89], [-5.07, -6.81, 29.94], [-10.06, -2.06, 29.94], [-6.07, 3.99, 29.9], [-9.08, -3.91, 29.9], [-4.12, -8.62, 27.8], [-7.22, -7.4, 27.8], [-1.37, -0.42, 27.75], [-6.25, 4.12, 27.77], [-9.92, -2.16, 27.8], [-5.21, 2.25, 27.8], [-8.08, 3.21, 25.76], [-10.83, -4.92, 25.85], [-5.12, -6.72, 25.84], [-10.04, -1.92, 25.67], [-6.09, 3.9, 25.62], [-9.05, -3.82, 25.62]], "relaxed_positions_A": [[-7.6, -5.37, 6.75], [-5.7, -2.68, 6.82], [-7.59, -2.68, 9.43], [-5.7, -5.37, 9.38], [-7.59, -5.37, 12.18], [-5.69, -2.68, 12.18], [-7.59, -2.68, 14.87], [-5.69, -5.37, 14.87], [-7.59, -5.37, 17.55], [-5.69, -2.68, 17.55], [-7.64, -2.53, 20.24], [-5.74, -5.4, 20.37], [-7.65, -5.64, 22.74], [-6.6, -3.01, 23.11], [-7.6, -0.0, 6.75], [-5.7, 2.69, 6.82], [-7.59, 2.68, 9.43], [-5.7, 0.0, 9.38], [-7.59, 0.0, 12.18], [-5.69, 2.68, 12.18], [-7.59, 2.68, 14.87], [-5.69, 0.0, 14.87], [-7.59, 0.0, 17.55], [-5.69, 2.68, 17.55], [-7.54, 2.54, 20.24], [-5.64, -0.04, 20.06], [-7.58, 0.02, 23.12], [-5.22, 2.37, 23.01], [-3.81, -5.37, 6.75], [-1.91, -2.68, 6.82], [-3.79, -2.68, 9.43], [-1.9, -5.37, 9.38], [-3.8, -5.37, 12.18], [-1.9, -2.68, 12.18], [-3.8, -2.68, 14.87], [-1.9, -5.37, 14.87], [-3.8, -5.37, 17.55], [-1.9, -2.68, 17.55], [-3.79, -2.68, 20.44], [-1.94, -5.33, 20.05], [-3.2, -4.92, 23.16], [-0.95, -2.31, 23.12], [-3.81, -0.0, 6.75], [-5.7, -8.05, 6.82], [-7.59, -8.05, 9.43], [-1.9, 0.0, 9.38], [-3.8, 0.0, 12.18], [-5.69, -8.05, 12.18], [-3.8, 2.68, 14.87], [-1.9, 0.0, 14.87], [-3.8, 0.0, 17.55], [-5.69, -8.05, 17.55], [-3.77, 2.5, 20.15], [-1.85, 0.04, 20.37], [-4.36, -0.41, 23.16], [-5.68, -8.02, 23.57], [-0.01, -0.0, 6.75], [-9.5, -2.68, 6.82], [-3.79, -8.05, 9.43], [-9.49, -5.37, 9.38], [0.0, 0.0, 12.18], [-9.49, -2.68, 12.18], [-3.8, -8.05, 14.87], [-9.49, -5.37, 14.87], [0.0, 0.0, 17.55], [-9.49, -2.68, 17.55], [-3.82, -7.86, 20.16], [-9.49, -5.37, 20.3], [-3.73, -10.42, 22.73], [-9.93, -2.33, 23.01], [-4.29, 0.53, 36.08], [-7.07, 1.31, 36.08], [-5.13, -2.34, 36.0], [-2.43, -2.97, 36.0], [-2.31, 1.22, 36.35], [-9.05, 0.62, 36.36], [-4.15, -4.18, 34.05], [-3.41, -1.13, 34.06], [-5.15, 2.23, 34.12], [-2.42, 1.41, 34.12], [-2.37, -3.04, 34.0], [-1.4, -0.49, 34.01], [-4.23, 0.53, 31.96], [-7.13, 1.31, 31.96], [-5.07, -2.34, 31.92], [-2.48, -2.97, 31.92], [-2.28, 1.3, 31.97], [-9.09, 0.54, 31.97], [-4.15, -4.15, 29.85], [-3.41, -1.16, 29.85], [-5.12, 2.2, 29.84], [-2.36, 1.43, 29.83], [-2.38, -3.01, 29.85], [-1.42, -0.47, 29.84], [-4.17, 0.39, 27.71], [-7.19, 1.53, 27.77], [-5.2, -2.23, 27.72], [-2.36, -3.09, 27.72], [-2.35, 1.45, 27.67], [-8.97, 0.38, 27.75], [-4.21, -4.06, 25.74], [-3.34, -1.25, 25.74], [-5.1, 1.97, 25.53], [-2.49, 1.41, 25.65], [-2.38, -3.13, 25.61], [-1.38, -0.29, 25.55], [-8.09, -1.26, 36.08], [-3.27, -5.84, 36.08], [-8.93, -4.13, 36.0], [-6.22, -4.76, 36.0], [-6.1, -0.57, 36.35], [-5.26, -6.54, 36.36], [-7.94, -5.97, 34.05], [-7.21, -2.92, 34.06], [-8.94, 0.44, 34.12], [-6.21, -0.38, 34.12], [-6.16, -4.82, 34.0], [-5.19, -2.28, 34.01], [-8.03, -1.26, 31.96], [-3.33, -5.85, 31.96], [-8.87, -4.13, 31.92], [-6.28, -4.76, 31.92], [-6.07, -0.49, 31.97], [-5.29, -6.61, 31.97], [-7.98, -5.88, 29.82], [-7.17, -2.99, 29.83], [-8.98, 0.48, 29.84], [-6.17, -0.42, 29.84], [-6.14, -4.84, 29.84], [-5.17, -2.3, 29.85], [-7.96, -1.48, 27.77], [-3.39, -5.7, 27.71], [-8.93, -4.06, 27.69], [-6.19, -4.87, 27.7], [-6.18, -0.33, 27.74], [-5.2, -6.77, 27.67], [-8.11, -5.73, 25.78], [-7.07, -3.13, 25.69], [-8.93, 0.41, 25.76], [-6.22, -0.35, 25.76], [-6.17, -5.02, 25.55], [-5.17, -2.18, 25.61], [-4.29, -8.42, 36.08], [-7.07, -7.63, 36.08], [-1.34, -0.55, 36.0], [-6.22, 4.19, 36.0], [-9.9, -2.36, 36.35], [-5.26, 2.41, 36.36], [-7.94, 2.98, 34.05], [-11.0, -4.71, 34.06], [-5.15, -6.72, 34.12], [-10.01, -2.17, 34.12], [-6.16, 4.12, 34.0], [-8.99, -4.07, 34.01], [-4.23, -8.41, 31.96], [-7.13, -7.64, 31.96], [-1.27, -0.55, 31.92], [-6.28, 4.19, 31.92], [-9.87, -2.28, 31.97], [-5.29, 2.33, 31.97], [-7.98, 3.05, 29.83], [-10.96, -4.8, 29.82], [-5.19, -6.74, 29.83], [-10.03, -2.15, 29.83], [-6.14, 4.07, 29.84], [-9.01, -4.01, 29.84], [-4.14, -8.6, 27.77], [-7.22, -7.45, 27.77], [-1.37, -0.44, 27.7], [-6.22, 4.11, 27.69], [-9.93, -2.18, 27.62], [-5.22, 2.23, 27.62], [-8.08, 3.18, 25.69], [-10.83, -4.95, 25.78], [-5.07, -6.72, 25.65], [-10.05, -1.92, 25.53], [-6.09, 3.87, 25.57], [-9.06, -3.81, 25.57]], "largest_force_eV_per_A": 0.077}, "notes_on_the_results": {"warnings": ["The comparison with measurements had no search of the whole zone, and took every spin–orbit shift from r²SCAN, so it doesn't test how the edges of TlCl are found here."], "why_null": "Values of electron_barrier_eV, hole_barrier_eV and interface_dipole_eV that aren't known to be sound are left out."}, "run_times": ["structure search with the learned potential PET-MAD and D3 (178 atoms): 241 s on 16 vCPUs (AMD EPYC).", "r²SCAN+rVV10 potentials and edges of a bulk crystal in our DFT code (2 atoms): 4 s on 16 vCPUs (AMD EPYC).", "HSE06 band edges of a bulk crystal in our DFT code (2 atoms): 4 s on 16 vCPUs (AMD EPYC).", "r²SCAN+rVV10 relaxation of a slab in our DFT code, 3 runs (70 to 178 atoms): 46 to 917 s each on 16 vCPUs (AMD EPYC).", "r²SCAN+rVV10 single point of a slab in our DFT code (178 atoms): 218 s on 60 vCPUs (Intel Xeon).", "r²SCAN+rVV10 single point of a slab in our DFT code, 2 runs (70 to 108 atoms): 73 to 160 s each on 16 vCPUs (AMD EPYC).", "HSE06 band edges of TlCl, at listed points and over the zone, in our DFT code (2 atoms): 6 s on 16 vCPUs (AMD EPYC).", "HSE06 band edges of TlCl over the zone, without and with spin–orbit coupling, each started from r²SCAN, in our DFT code (2 atoms): 19 s on 16 vCPUs (Intel Xeon)."]}